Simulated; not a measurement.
{"formula": "Na2SiS3", "space_group": "P2_1/c", "property": "orbital make-up of the electronic states", "method": {"name": "r²SCAN, with Löwdin's projections of the states", "program": "our DFT code", "known_error": "In our tests on 61 crystals, our DFT code and VASP agreed within 0.05 eV on a centre and 1 point on a share nine times in ten, but another choice of orbitals often changes a share by 10 to 60% of itself, and typically moves a centre by 0.1 eV, or by 0.3 for an early metal's d and 0.7 for a metal's p."}, "notes": ["Our DFT code projects the states on free atoms' orbitals, made orthogonal by Löwdin's method, and our own script averages over energy, so counts and shares are approximate.", "A shell's centre is the mean energy of the middle 80% of its filled states, over all its element's atoms, and its marks are the means around their 10% and 90% points. Its count includes its share of the bonds, so a formally empty shell has one too.", "Energies are from the valence-band top, and states are counted down to −17 eV. A shell may have gaps between its marks, so its centre is a mean and needn't be a level. Weight in a distant band can pull a mark far out, and the centre too.", "The shares of the highest filled and the lowest empty state are means over any states that are degenerate with them. Those within 0.3 eV can differ, since a flatter band nearby can outweigh that state.", "The remaining notes are on the crystal's structure and ground state.", "The gap in r²SCAN is typically 20 to 30% too narrow, by our tests."], "caution": "Some of these results are doubtful; see the notes after them.", "values": {"filled_shells": {"Si 3p": {"electrons_per_atom": 2.2, "centre_eV": null, "lower_mark_eV": null, "upper_mark_eV": -2.3}, "S 3p": {"electrons_per_atom": 4.9, "centre_eV": -1.67, "lower_mark_eV": -4.6, "upper_mark_eV": -0.3}}, "shares_within_0.3_eV_of_the_valence_band_top_percent": {"S 3p": 97, "Si 3p": 1, "the rest": 3}, "shares_within_0.3_eV_of_the_conduction_band_bottom_percent": {"S 3p": 28, "Si 3p": 19, "the rest": 52}, "shares_of_the_highest_filled_state_percent": {"S 3p": 97, "the rest": 3}, "shares_of_the_lowest_empty_state_percent": {"S 3p": 28, "Si 3p": 19, "the rest": 53}}, "structure": {"cell": {"a": 6.804, "b": 15.162, "c": 5.762, "beta": 113.89}, "sites": [["Na", "4e", 0.0555, 0.1666, 0.019], ["Na", "4e", 0.2849, 0.5331, 0.1596], ["Si", "4e", 0.4536, 0.1726, 0.6552], ["S", "4e", 0.1283, 0.1442, 0.554], ["S", "4e", 0.3309, 0.5712, 0.668], ["S", "4e", 0.4719, 0.6974, 0.1741]], "relaxed_in": "r²SCAN", "starting_structure": "a guess, made by putting other elements into another crystal's structure, and relaxing or resizing it with learned potentials"}, "ground_state": {"method": "r²SCAN", "program": "our DFT code", "energy_above_hull_meV_per_atom": 0, "magnetic_order": "none"}, "notes_on_the_results": {"notes": ["Part of Si 3p lies far down, among the s bands, which pull its lower mark down to −12.2 eV, and can pull its centre too, which comes out at −6.23 eV, so neither is given as a value.", "The rest of the states lies in shells that aren't named, such as most elements' outer s, or in no orbital, as between the atoms. At the conduction-band bottom it is so large that the named shells are a poor description. Most metals' empty p shells aren't projected on, so their neighbours' counts and shares take in part of that weight.", "The remaining notes are on the crystal's structure and ground state.", "Only estimates put some other structures of this formula higher, so one may still be lower. They rest partly on a stored DFT result in ABINIT's r²SCAN, shifted by a fit to the scale of our DFT code's r²SCAN, and partly on a structure that a learned potential relaxed, and DFT didn't."]}, "run_times": {"this_property": ["Our DFT code, r²SCAN single point with density of states (24 atoms, 60 k-points, 396-point k-mesh for the density of states): 92 s on 16 vCPUs (Intel Xeon)."]}}